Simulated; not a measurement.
{"formula": "Fr3RbTe2O8", "space_group": "P-3m1", "property": "band gap", "method": {"name": "HSE06, without phonons or spin–orbit coupling, but for the values that name the coupling", "program": "dft", "known_error": "In our tests on crystals other than halides to which it gave 4 to 6 eV, HSE06 missed 14 measured band gaps by 0.4 eV on average, nearly always too narrow, and 28 edges of absorption by as much, either way."}, "notes": ["The change that spin–orbit coupling makes to the gap is from HSE06 made self-consistent with it.", "The remaining notes are on the crystal's structure and ground state.", "Nearly all the compounds of Fr from which the hull is built are copies of like elements' compounds, so a missing competing phase is likelier than usual."], "structure": {"cell": {"a": 6.724, "c": 8.618}, "sites": [["Fr", "1a", 0, 0, 0], ["Fr", "2d", "1/3", "2/3", 0.3338], ["Rb", "1b", 0, 0, 0.5], ["Te", "2d", "1/3", "2/3", 0.7861], ["O", "2d", "1/3", "2/3", -0.0036], ["O", "6i", 0.1873, 0.8127, 0.7084]], "relaxed_in": "r²SCAN", "starting_structure": "a guess, made by putting other elements into another crystal's structure, with its cell estimated from like compounds, by learned potentials and a fit to DFT's volumes"}, "values": {"band_gap_eV": 4.71, "gap_type": "indirect", "valence_top_at": "K", "conduction_bottom_at": "Γ", "least_direct_gap_eV": 4.75, "least_direct_gap_at": "Γ", "band_gap_with_spin_orbit_eV": 4.67, "gap_type_with_spin_orbit": "direct, or nearly so", "least_direct_gap_with_spin_orbit_eV": 4.67}, "ground_state": {"method": "r²SCAN", "program": "dft", "energy_above_hull_meV_per_atom": 0, "band_gap_eV": 3.57, "band_gap_with_spin_orbit_eV": 3.55, "magnetic_order": "none"}, "run_times": {"this_property": ["HSE06 single point with band energies (14 atoms, 18 k-points, bands at 2 k-points): 19 s on 16 vCPUs (Intel Xeon).", "HSE06 single point (14 atoms, 18 k-points): 9 s on 16 vCPUs (Intel Xeon).", "HSE06+SOC single point (14 atoms, 18 k-points): 2.0 min on 32 vCPUs (AMD EPYC).", "Together these used 70 vCPU-minutes."]}}